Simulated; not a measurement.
{"material": "Pnma P₂O₅(100) on F-43m ZnSe(110)", "family": "junctions of semiconductors and insulators", "design": {"substrate": "ZnSe", "film": "P2O5", "fit": 1}, "method": "One abrupt interface between two stoichiometric slabs in vacuum, at 0 K, with the film strained to the substrate. Indices are on the axes of each space group's standard setting. Each crystal was relaxed beforehand in r²SCAN+rVV10 in VASP. The learned potential PET-MAD ranked its faces and endings, and with D3 chose the arrangement, and but for magnetic metals and some other magnets set the film's thinning and inner displacements and each slab's far face, which DFT holds as they are. r²SCAN+rVV10 in our DFT code (PAW, 480 eV, dipole correction) relaxed up to 6 Å on each side of the interface, and the same atoms of each slab alone, for up to three pairs of endings. The values are those of the pair with the highest work of separation less the cost of its two cuts, which is the potential's less what the bare slabs gain in DFT. Band edges are those of the unstrained bulk crystals in HSE06, plus any spin–orbit shift from r²SCAN in VASP, lined up by the atoms' potentials in each slab's middle, and followed to the interface along any field there.", "check_against_measurements": {"summary": "The valence offsets were compared with published measurements on 103 pairs, whatever face was measured, and the conduction offsets on 40, many of them derived from measured gaps. They were 0.91 and 0.93 eV off (root mean square). Half of the valence offsets were within 0.38 eV, but 19 missed by over 1 eV, and the worst by 3.9 eV. Sorted afterwards, those with a face that is said to be made neutral by a partly filled plane, or with a warning of a field, did no better than predicting no change, and those with a gap of over 6 eV were about 1.2 eV off. The work and the dipole are unchecked. About a fifth of the library was added after this comparison: most of its magnets, ordered alloys and semimetals, every crystal of over 24 atoms, and those with Pr, Nd or a noble gas.", "properties": {"valence offset": {"bar": "missed, with a mean error in a change of 0.92 eV, against a bar of 0.35 and 1.76 for predicting no change", "least_change_taken_as_resolved": "0.95 eV"}, "conduction offset": {"bar": "missed, with a mean error in a change of 0.70 eV, against a bar of 0.35 and 1.42 for predicting no change", "least_change_taken_as_resolved": "0.95 eV"}}}, "known_limit": "Our DFT code often warns that a k-mesh, which is shifted off Γ, lacks the crystal's symmetry. For 107 bulk crystals with that warning, the HSE06 gaps were within 0.1 eV of VASP's. Its effect on the slabs is untested.", "warnings": ["Only those faces of P₂O₅ that have small cells were tried, so it may have one of lower energy.", "Nothing tests how far the two crystals would react in time, or whether this interface could be grown. Other faces, endings or oxygen contents can give very different values."], "substrate": {"formula": "ZnSe", "space_group": "F-43m", "lattice_lengths_A": [5.645, 5.645, 5.645], "face": "(110)", "cells_in_the_ending": 1, "outer_planes_before_relaxing": "ZnSe, ZnSe at 2.0 Å", "on_the_relaxed_bare_face": "each element's outermost atom lies at a depth of 0.0 Å for Se and 0.6 Å for Zn", "hse06_gap_eV": 2.34, "r2scan_rvv10_gap_without_spin_orbit_coupling_eV": 1.87, "spin_orbit_coupling_included": true, "bare_ionisation_energy_eV": 6.18, "bare_electron_affinity_eV": 3.84}, "film": {"formula": "P2O5", "space_group": "Pnma", "lattice_lengths_A": [9.046, 4.888, 7.095], "face": "(100)", "cells_in_the_ending": 1, "outer_planes_before_relaxing": "O, P at 1.4 Å, O₃ at 1.7 Å, PO at 2.6 Å", "on_the_relaxed_bare_face": "each element's outermost atom lies at a depth of 0.0 Å for O and 1.3 Å for P", "note": "The lattice lengths are the unstrained crystal's, and the bare levels the strained film's.", "hse06_gap_eV": 7.61, "r2scan_rvv10_gap_without_spin_orbit_coupling_eV": 6.35, "spin_orbit_coupling_included": false, "bare_ionisation_energy_eV": 10.86, "bare_electron_affinity_eV": 3.25}, "fit": "2 cells of P₂O₅(100) on 3 of ZnSe(110), with [001] along [1-1-2], in 67.6 Å² and 172 atoms; the film is strained by +0.0% and −2.6% in the plane and +1.0% along its normal", "values": {"valence_offset_eV": -4.91, "conduction_offset_eV": 0.36, "work_of_separation_J_per_m2": 0.18, "shortest_distance_across_A": 2.28, "interface_dipole_eV": -0.23, "alignment": "straddling (type I), with the lower conduction edge in ZnSe and the higher valence edge in ZnSe"}, "standard_errors": {}, "definitions": {"valence_offset_eV": "The film's valence edge less the substrate's.", "conduction_offset_eV": "The film's conduction edge less the substrate's.", "work_of_separation_J_per_m2": "The energy to part the interface into two relaxed slabs, with the film still strained.", "shortest_distance_across_A": "The shortest distance between an atom of the substrate and one of the film.", "interface_dipole_eV": "How far joining raises the film's levels against the substrate's, from where a common vacuum level puts them."}, "search": ["the learned potential PET-MAD, with D3's dispersion, relaxed 32 placings, and has a work of separation of 0.33 J/m² for this one", "ZnSe ends, before relaxing and in one cell of its face, in ZnSe, ZnSe at 2.0 Å", "P₂O₅ ends, before relaxing and in one cell of its face, in O, P at 1.4 Å, O₃ at 1.7 Å, PO at 2.6 Å"], "other_endings": [], "bonding": "shortest distance across 2.28 Å (O–Zn, the film's atom first); contacts within 1.17 times their covalent radii and 0.7 Å of both atoms' shortest: none", "structure": {"cell_A": [[3.991, 5.645, 0.0], [-7.983, 5.645, 0.0], [0.0, 0.0, 53.76]], "symbols": "Zn Se Zn Se Zn Se Zn Se Zn Se Zn Se Zn Se Zn Se Zn Se Zn Se Zn Se Zn Se Zn Se Zn Se Zn Se Zn Se Zn Se Zn Se Zn Se Zn Se Zn Se Zn Se Zn Se Zn Se Zn Se Zn Se Zn Se Zn Se Zn Se Zn Se O P O O O O P P O O O O P O O P O O O O P P O O O O P O O P O O O O P P O O O O P O O P O O O O P P O O O O P O O P O O O O P P O O O O P O O P O O O O P P O O O O P O O P O O O O P P O O O O P O O P O O O O P P O O O O P O", "substrate_atoms": 60, "positions_from_the_learned_potential_A": [[-2.0, 8.88, 7.91], [-3.99, 4.36, 7.27], [-3.99, 5.63, 9.34], [-2.0, 7.05, 9.44], [-1.99, 8.48, 11.44], [-3.99, 9.9, 11.4], [-3.99, 5.64, 13.41], [-2.0, 7.06, 13.41], [-2.0, 8.47, 15.41], [-3.99, 9.88, 15.41], [-3.99, 5.64, 17.4], [-2.0, 7.06, 17.4], [-2.0, 8.47, 19.4], [-3.99, 9.88, 19.4], [-4.0, 5.66, 21.38], [-2.01, 7.07, 21.4], [-2.06, 8.44, 23.48], [-3.98, 9.94, 23.45], [-4.05, 5.97, 24.89], [-2.04, 7.06, 25.45], [1.99, 3.24, 7.91], [-3.99, 10.0, 7.27], [-3.99, 11.28, 9.34], [-5.99, 7.05, 9.44], [2.0, 2.83, 11.44], [0.0, 4.25, 11.4], [0.0, 0.0, 13.41], [-5.99, 7.06, 13.41], [2.0, 2.82, 15.41], [0.0, 4.23, 15.41], [0.0, 0.0, 17.4], [-5.99, 7.06, 17.4], [2.0, 2.82, 19.4], [0.0, 4.23, 19.4], [-7.97, 5.65, 21.43], [-5.98, 7.09, 21.41], [-5.94, 8.47, 23.48], [0.02, 4.22, 23.34], [0.02, 0.33, 25.27], [-5.94, 7.23, 25.52], [-2.0, 3.24, 7.91], [-0.0, 4.36, 7.27], [0.0, 5.63, 9.34], [2.0, 7.05, 9.44], [-1.99, 2.83, 11.44], [-3.99, 4.25, 11.4], [0.0, 5.64, 13.41], [-2.0, 1.41, 13.41], [-2.0, 2.82, 15.41], [-3.99, 4.23, 15.41], [0.0, 5.64, 17.4], [2.0, 7.06, 17.4], [-2.0, 2.82, 19.4], [-3.99, 4.23, 19.4], [-0.0, 5.67, 21.38], [-1.99, 1.42, 21.39], [-1.98, 2.81, 23.44], [-4.02, 4.18, 23.32], [0.01, 6.06, 24.86], [-2.02, 1.57, 25.47], [-5.44, 4.95, 46.49], [-5.05, 5.49, 45.21], [-5.48, 6.99, 44.94], [-3.48, 5.57, 44.95], [-2.99, 8.4, 44.69], [-5.56, 4.76, 43.89], [-2.47, 4.9, 43.94], [-2.46, 9.15, 43.58], [-1.6, 6.14, 43.54], [-3.04, 4.09, 42.89], [0.49, 6.98, 42.58], [-1.49, 8.39, 42.58], [-1.05, 6.91, 42.29], [-4.08, 6.88, 41.98], [-1.37, 6.45, 40.95], [-4.37, 6.45, 40.63], [-5.9, 6.38, 40.28], [-3.89, 4.99, 40.31], [-2.37, 9.29, 40.1], [-3.79, 7.25, 39.42], [-2.92, 4.27, 39.31], [-2.92, 8.49, 39.03], [-3.79, 3.02, 38.92], [-2.37, 5.06, 38.24], [0.09, 6.4, 38.04], [-1.91, 7.78, 38.07], [-0.38, 7.85, 37.72], [-5.4, 5.01, 37.41], [-0.11, 8.27, 36.36], [-5.11, 5.43, 36.05], [-5.58, 6.89, 35.73], [-3.59, 5.49, 35.71], [-3.12, 8.22, 35.53], [-5.7, 4.62, 34.85], [-2.57, 4.79, 34.74], [-2.57, 9.02, 34.47], [-1.7, 6.04, 34.36], [-3.12, 3.99, 33.67], [0.4, 6.9, 33.49], [-1.6, 8.3, 33.46], [-1.12, 6.84, 33.16], [-4.18, 6.82, 32.9], [-1.43, 6.41, 31.79], [-4.48, 6.35, 31.56], [-6.01, 6.27, 31.19], [-4.01, 4.88, 31.28], [-2.48, 9.22, 30.93], [-3.91, 7.12, 30.32], [-3.05, 4.14, 30.28], [-3.04, 8.35, 29.92], [-3.93, 2.85, 30.01], [-2.57, 4.88, 29.13], [0.05, 6.37, 28.74], [-2.01, 7.67, 28.93], [-0.47, 7.87, 28.66], [-4.14, 2.95, 27.46], [-1.45, 2.13, 46.49], [-1.06, 2.67, 45.21], [-1.49, 4.17, 44.94], [0.51, 2.74, 44.95], [1.0, 5.58, 44.69], [-1.57, 1.94, 43.89], [-6.46, 7.72, 43.94], [1.53, 6.32, 43.58], [-5.59, 8.96, 43.54], [-7.03, 6.91, 42.89], [-3.5, 9.8, 42.58], [2.5, 5.57, 42.58], [-5.04, 9.74, 42.29], [-0.09, 4.06, 41.98], [-5.37, 9.27, 40.95], [-0.38, 3.62, 40.63], [-1.9, 3.56, 40.28], [0.1, 2.16, 40.31], [1.62, 6.47, 40.1], [0.2, 4.43, 39.42], [-6.91, 7.09, 39.31], [1.07, 5.67, 39.03], [-7.78, 5.84, 38.92], [-6.37, 7.89, 38.24], [-3.9, 9.22, 38.04], [2.09, 4.96, 38.07], [-4.37, 10.67, 37.72], [-1.41, 2.19, 37.41], [-4.1, 11.1, 36.36], [-1.12, 2.61, 36.05], [-1.59, 4.07, 35.73], [0.41, 2.67, 35.71], [0.87, 5.4, 35.53], [-1.71, 1.8, 34.85], [-6.56, 7.61, 34.74], [1.42, 6.19, 34.47], [-5.7, 8.86, 34.36], [-7.11, 6.81, 33.67], [-3.59, 9.72, 33.49], [2.39, 5.48, 33.46], [-5.11, 9.66, 33.15], [-0.05, 4.04, 32.77], [-5.4, 9.22, 31.79], [-0.42, 3.57, 31.45], [-1.97, 3.5, 31.22], [0.0, 2.09, 31.13], [1.58, 6.36, 30.82], [0.08, 4.35, 30.16], [-7.0, 6.96, 30.17], [0.98, 5.58, 29.77], [-7.91, 5.7, 29.79], [-6.46, 7.68, 29.05], [-4.03, 9.04, 28.9], [1.99, 4.9, 28.72], [-4.43, 10.52, 28.57], [-3.97, 10.9, 27.24]], "relaxed_positions_A": [[-2.0, 8.88, 7.91], [-3.99, 4.36, 7.27], [-3.99, 5.63, 9.34], [-2.0, 7.05, 9.44], [-1.99, 8.48, 11.44], [-3.99, 9.9, 11.4], [-3.99, 5.64, 13.41], [-2.0, 7.06, 13.41], [-2.0, 8.47, 15.41], [-3.99, 9.88, 15.41], [-3.99, 5.64, 17.4], [-2.0, 7.06, 17.4], [-2.0, 8.47, 19.4], [-3.99, 9.88, 19.4], [-4.0, 5.65, 21.37], [-2.01, 7.07, 21.41], [-2.04, 8.43, 23.48], [-3.97, 9.92, 23.41], [-4.05, 5.98, 24.89], [-2.04, 7.08, 25.5], [1.99, 3.24, 7.91], [-3.99, 10.0, 7.27], [-3.99, 11.28, 9.34], [-5.99, 7.05, 9.44], [2.0, 2.83, 11.44], [0.0, 4.25, 11.4], [0.0, 0.0, 13.41], [-5.99, 7.06, 13.41], [2.0, 2.82, 15.41], [0.0, 4.23, 15.41], [0.0, 0.0, 17.4], [-5.99, 7.06, 17.4], [2.0, 2.82, 19.4], [0.0, 4.23, 19.4], [-7.97, 5.65, 21.39], [-5.98, 7.08, 21.42], [-5.95, 8.47, 23.47], [0.01, 4.21, 23.35], [0.03, 0.37, 25.09], [-5.94, 7.23, 25.54], [-2.0, 3.24, 7.91], [-0.0, 4.36, 7.27], [0.0, 5.63, 9.34], [2.0, 7.05, 9.44], [-1.99, 2.83, 11.44], [-3.99, 4.25, 11.4], [0.0, 5.64, 13.41], [-2.0, 1.41, 13.41], [-2.0, 2.82, 15.41], [-3.99, 4.23, 15.41], [0.0, 5.64, 17.4], [2.0, 7.06, 17.4], [-2.0, 2.82, 19.4], [-3.99, 4.23, 19.4], [-0.0, 5.66, 21.36], [-1.99, 1.43, 21.41], [-1.99, 2.81, 23.46], [-4.02, 4.18, 23.34], [0.01, 6.04, 24.87], [-2.01, 1.54, 25.52], [-5.45, 4.94, 46.48], [-5.05, 5.48, 45.21], [-5.49, 6.98, 44.94], [-3.49, 5.56, 44.95], [-2.99, 8.39, 44.69], [-5.57, 4.76, 43.89], [-2.48, 4.89, 43.94], [-2.47, 9.14, 43.57], [-1.6, 6.14, 43.54], [-3.05, 4.09, 42.88], [0.49, 6.97, 42.58], [-1.5, 8.38, 42.58], [-1.05, 6.91, 42.29], [-4.08, 6.88, 41.98], [-1.38, 6.45, 40.95], [-4.37, 6.44, 40.62], [-5.9, 6.37, 40.27], [-3.89, 4.98, 40.31], [-2.38, 9.29, 40.09], [-3.8, 7.24, 39.41], [-2.93, 4.26, 39.3], [-2.93, 8.49, 39.03], [-3.8, 3.02, 38.92], [-2.38, 5.06, 38.24], [0.09, 6.39, 38.04], [-1.91, 7.78, 38.06], [-0.39, 7.85, 37.72], [-5.4, 5.01, 37.41], [-0.11, 8.27, 36.35], [-5.12, 5.43, 36.04], [-5.59, 6.88, 35.73], [-3.59, 5.48, 35.71], [-3.12, 8.21, 35.53], [-5.7, 4.61, 34.85], [-2.57, 4.78, 34.73], [-2.58, 9.01, 34.46], [-1.71, 6.03, 34.35], [-3.12, 3.98, 33.67], [0.4, 6.89, 33.49], [-1.61, 8.29, 33.46], [-1.13, 6.83, 33.14], [-4.19, 6.81, 32.89], [-1.44, 6.4, 31.79], [-4.49, 6.35, 31.54], [-6.02, 6.28, 31.19], [-4.02, 4.88, 31.28], [-2.48, 9.2, 30.95], [-3.9, 7.12, 30.32], [-3.05, 4.14, 30.26], [-3.04, 8.36, 29.91], [-3.93, 2.85, 30.0], [-2.56, 4.9, 29.14], [0.04, 6.37, 28.74], [-2.01, 7.69, 28.93], [-0.47, 7.88, 28.63], [-4.12, 2.99, 27.46], [-1.46, 2.12, 46.48], [-1.06, 2.66, 45.21], [-1.49, 4.16, 44.94], [0.5, 2.74, 44.95], [1.0, 5.57, 44.69], [-1.57, 1.93, 43.89], [-6.47, 7.71, 43.94], [1.53, 6.32, 43.57], [-5.6, 8.96, 43.54], [-7.04, 6.91, 42.88], [-3.5, 9.8, 42.58], [2.49, 5.56, 42.58], [-5.04, 9.73, 42.29], [-0.09, 4.05, 41.98], [-5.37, 9.27, 40.95], [-0.38, 3.62, 40.62], [-1.91, 3.55, 40.27], [0.1, 2.16, 40.31], [1.62, 6.47, 40.09], [0.2, 4.42, 39.41], [-6.92, 7.08, 39.3], [1.06, 5.67, 39.03], [-7.79, 5.84, 38.92], [-6.37, 7.88, 38.24], [-3.9, 9.21, 38.04], [2.08, 4.96, 38.06], [-4.38, 10.67, 37.72], [-1.41, 2.18, 37.41], [-4.1, 11.09, 36.35], [-1.13, 2.6, 36.04], [-1.6, 4.06, 35.73], [0.4, 2.66, 35.71], [0.87, 5.39, 35.53], [-1.71, 1.79, 34.85], [-6.57, 7.6, 34.73], [1.41, 6.19, 34.46], [-5.7, 8.85, 34.35], [-7.12, 6.8, 33.67], [-3.59, 9.72, 33.49], [2.38, 5.47, 33.46], [-5.12, 9.65, 33.14], [-0.06, 4.04, 32.76], [-5.4, 9.22, 31.78], [-0.42, 3.58, 31.43], [-1.97, 3.5, 31.22], [-0.0, 2.09, 31.13], [1.56, 6.35, 30.83], [0.08, 4.35, 30.15], [-7.01, 6.96, 30.16], [0.98, 5.59, 29.75], [-7.91, 5.71, 29.81], [-6.45, 7.7, 29.06], [-4.05, 9.05, 28.92], [1.99, 4.92, 28.73], [-4.43, 10.53, 28.55], [-3.94, 10.92, 27.25]], "largest_force_eV_per_A": 0.051}, "run_times": ["structure search with the learned potential PET-MAD and D3 (172 atoms): 804 s on 16 vCPUs (AMD EPYC).", "r²SCAN+rVV10 potentials and edges of a bulk crystal in our DFT code, 2 runs (2 to 28 atoms): 5 to 7 s each on 16 vCPUs (AMD EPYC, Intel Xeon).", "HSE06 band edges of a bulk crystal in our DFT code (2 atoms): 6 s on 16 vCPUs (AMD EPYC).", "HSE06 band edges of a bulk crystal in our DFT code (28 atoms): 6 s on 60 vCPUs (AMD EPYC).", "r²SCAN+rVV10 relaxation of a slab in our DFT code, 3 runs (60 to 172 atoms): 30 to 287 s each on 16 vCPUs (AMD EPYC).", "r²SCAN+rVV10 single point of a slab in our DFT code, 3 runs (60 to 172 atoms): 52 to 191 s each on 16 vCPUs (AMD EPYC, Intel Xeon)."]}